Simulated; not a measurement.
{"property": "migration barrier, by several methods", "host": "AlAs", "host_structure": "zinc-blende", "defect": "interstitial P", "charge": 1, "unpaired_electrons": 0, "definition": "The highest point of the lowest path that was found on which the guest can travel without end in at least one direction, counted from the defect's lowest form (a form is a relaxed local minimum), at a fixed charge and spin. As for diffusion in equilibrium, the path needn't pass through that form, though a guest that starts there has to get out of it first. The guest may take a host atom's site while that atom stays beside it (within 3.3 Å for the lowest form, unless the path has a lower one, and about 4.7 Å on the way, or 0.3 Å more in the larger cell). It leaves out the energy to form the defect, and any trapping at others. That path is r²SCAN's, for travel in all three dimensions, to within about 0.05 eV. A rough first look in r²SCAN tried the charges +3, +1, 0 and −1. This one was taken as the lowest of those over part of the gap. It needn't be the stable one at a given Fermi level.", "in_every_method": "The structures are r²SCAN's, in fixed supercells on the host's r²SCAN lattice, and the other methods' values are at those. A method shares the doubts of those that it builds on. There is no zero-point, thermal or spin–orbit term, and the two functionals have no added dispersion term. The values are for supercells with no spin polarisation, and a state with opposite moments on two parts of the defect can be lower. A charged cell has a uniform background, and no correction, which would nearly cancel in a barrier.", "check_against_measurements": "The measured barriers were of guests and vacancies, mostly in silicon, all under 2.1 eV, and none of a halogen. RPA+ and CCSD(T) came no nearer than r²SCAN. The search can miss a lower form or path, which no later method would mend, and a measured barrier can include trapping or be along a harder direction.", "methods": [{"method": "r²SCAN", "program": "dft", "how": "Plane-wave PAW DFT, on the host's r²SCAN lattice, with the supercell fixed and all atoms free. Forms were relaxed from many starts and joined by climbing-image elastic bands, in r²SCAN at 420 eV, in 64 sites with 2×2×2 k-points. The search then went on from its low forms and hops in 216 sites with one mean-value k-point. In all it took 145 relaxations and 113 bands in r²SCAN. r²SCAN's barrier is from single points on the deciding structures, at 520 eV with 2×2×2 k-points. Those runs were made earlier, and aren't among the times below.", "known_error": "It missed 20 measured barriers in covalent semiconductors by 0.11 eV on average (at worst 0.75 too low).", "barrier_eV": 0.68}, {"method": "HSE06", "program": "dft", "how": "r²SCAN's value, plus the change from r²SCAN to HSE06 in self-consistent single points, in 64 sites at 520 eV with 2×2×2 k-points.", "known_error": "It missed 20 measured barriers in covalent semiconductors by 0.14 eV on average (at worst 0.76 too low).", "barrier_eV": 0.79}, {"method": "RPA+ on r²SCAN's orbitals", "program": "dft", "how": "r²SCAN's value, plus the change from r²SCAN to exact exchange with random-phase correlation and a local short-range correction, evaluated once on r²SCAN's orbitals. That is for the whole cell of 64 sites at 500 eV, without the cores' correlation, at the one k-point (½, ½, 0).", "known_error": "It missed 19 measured barriers in covalent semiconductors by 0.11 eV on average (at worst 0.78 too low). Another k-point moved its change by up to 0.24 eV in a test with a small gap, and by 0.03 or less in four others.", "doubts": ["Some of these results are doubtful; see the notes after them."], "barrier_eV": 0.78, "each_run_with_its_scf": ["15.5 minutes on 32 vCPUs, with 19 GiB", "22.9 minutes on 32 vCPUs, with 19 GiB"], "notes_on_the_results": {"doubts": ["r²SCAN's gap at that k-point is only 0.22 eV in one structure, and the RPA is unsure at small gaps."]}}, {"method": "RPA+ on HSE06's orbitals", "program": "dft", "how": "HSE06's value, plus the change from HSE06 to exact exchange with random-phase correlation and a local short-range correction, evaluated once on HSE06's orbitals. That is for the whole cell of 64 sites at 500 eV, without the cores' correlation, at the one k-point (½, ½, 0).", "known_error": "It missed 20 measured barriers in covalent semiconductors by 0.11 eV on average (at worst 0.77 too low). Other k-points moved its change by up to 0.05 eV in five hops in Si and Ge.", "barrier_eV": 0.82, "each_run_with_its_scf": ["18.8 minutes on 32 vCPUs, with 25 GiB", "21.7 minutes on 32 vCPUs, with 25 GiB"]}, {"method": "CCSD(T) embedded in RPA+", "program": "dft", "how": "The value in RPA+ on HSE06's orbitals, plus the change when coupled cluster with singles, doubles and perturbative triples replaces it for 76 electrons on and around 1 P, 4 Al and 4 As, in the same cell and at the same k-point. It keeps about 8 to 11 virtual natural orbitals for each occupied one, with an MP2 correction for more. The rest of the crystal stays in RPA+.", "known_error": "It missed 20 measured barriers in covalent semiconductors by 0.11 eV on average (at worst 0.73 too low). A larger region or more virtual orbitals moved it by up to 0.03 eV in five simple closed-shell hops.", "doubts": ["Some of these results are doubtful; see the notes after them."], "barrier_eV": 0.77, "each_run_with_its_scf_and_rpa": ["78.0 minutes on 60 vCPUs, with 55 GiB", "76.8 minutes on 60 vCPUs, with 55 GiB"], "notes_on_the_results": {"doubts": ["The program warned of embedding_orbital_count_uncertain, as given below."]}}], "warnings_in_those_runs": {"correlation_precision": "With these settings, the correlated method runs partly below double precision.", "embedding_orbital_count_uncertain": "The ccsd_t region doesn't have a well-defined number of occupied orbitals, so its energy can jump between runs."}, "structures": {"about": "r²SCAN's places in the smaller cell, in Å, of the atoms near the change, at the minimum and then at the saddle, where like atoms are paired by nearness. The saddle needn't lie beside the minimum, so the arrows needn't show a single hop, and an atom's periodic image may be nearer to the guest than the place that is shown. A star marks CCSD(T)'s region.", "unit_cell_ang": [[5.678, 0.0, 0.0], [0.0, 5.678, 0.0], [0.0, 0.0, 5.678]], "supercell_ang": [[0.0, -11.356, 0.0], [-11.356, 0.0, 0.0], [0.0, 0.0, -11.356]], "atoms": ["P* 0.00 0.00 0.00 → 0.26 1.40 -0.56", "Al* -0.54 0.52 2.09 → -0.77 0.50 1.35", "As* 0.82 2.15 -0.45 → 1.64 3.12 -0.63", "As* -2.15 -0.83 -0.44 → -2.11 -0.85 -0.19", "As* -2.13 2.12 2.78 → -2.07 2.07 2.68", "As* 0.98 -0.99 3.08 → 0.79 -0.81 2.67", "Al* 2.18 3.44 1.27 → 2.43 3.83 1.51", "Al* 2.25 0.60 -1.74 → 2.16 0.49 -1.75", "Al* -0.72 3.54 -1.71 → -0.77 3.46 -1.72", "Al -0.61 -2.26 -1.73 → -0.65 -2.23 -1.61", "As 3.60 4.86 -0.17 → 3.82 5.06 -0.14", "As 0.81 4.90 -3.01 → 0.78 4.92 -3.03", "As 3.68 2.06 -3.07 → 3.63 2.04 -3.02"]}, "run_times": ["r²SCAN single point, in the DFT code, 2 runs (65 atoms): 21 s each on 16 vCPUs (AMD EPYC).", "HSE06 single point, in the DFT code, 2 runs (65 atoms): 125 to 145 s each on 16 vCPUs (AMD EPYC).", "RPA+ single point on r²SCAN's orbitals, in the DFT code, 2 runs (65 atoms): 934 to 1,372 s each on 32 vCPUs (AMD EPYC, Intel Xeon).", "RPA+ single point on HSE06's orbitals, in the DFT code, 2 runs (65 atoms): 1,129 to 1,302 s each on 32 vCPUs (AMD EPYC).", "CCSD(T) within RPA+ single point on HSE06's orbitals, in the DFT code, with no result, 2 runs (65 atoms): 1,947 to 2,250 s each on 32 vCPUs (AMD EPYC).", "CCSD(T) within RPA+ single point on HSE06's orbitals, in the DFT code, 2 runs (65 atoms): 4,606 to 4,680 s each on 60 vCPUs (Intel Xeon)."]}